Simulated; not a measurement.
{"material": "P-6m2 InSe(0001) on P4/nmm PbBrF(001)", "family": "junctions of semiconductors and insulators", "design": {"substrate": "PbBrF", "film": "InSe P-6m2", "fit": 1}, "method": "One abrupt interface between two stoichiometric slabs in vacuum, at 0 K, with the film strained to the substrate. Indices are on the axes of each space group's standard setting. Each crystal was relaxed beforehand in r²SCAN+rVV10 in VASP. The learned potential PET-MAD ranked its faces and endings, and with D3 chose the arrangement, and but for magnetic metals and some other magnets set the film's thinning and inner displacements and each slab's far face, which DFT holds as they are. r²SCAN+rVV10 in our DFT code (PAW, 480 eV, dipole correction) relaxed up to 6 Å on each side of the interface, and the same atoms of each slab alone, for up to three pairs of endings. The values are those of the pair with the highest work of separation less the cost of its two cuts, which is the potential's less what the bare slabs gain in DFT. Band edges are those of the unstrained bulk crystals in HSE06, plus any spin–orbit shift, lined up by the atoms' potentials in each slab's middle, and followed to the interface along any field there. The spin–orbit shifts of PbBrF are HSE06's own, on that build. They're how far the whole zone's edges move, against the mean potential, when the coupling is turned on. The spin–orbit shifts of InSe are from r²SCAN in VASP. For InSe, VASP's first run ended with a residual of over 0.02 in its density, so the shifts are a second's, which left the kinetic energy's density unmixed.", "check_against_measurements": {"summary": "The valence offsets were compared with published measurements on 103 pairs, whatever face was measured, and the conduction offsets on 40, many of them derived from measured gaps. They were 0.91 and 0.93 eV off (root mean square). Half of the valence offsets were within 0.38 eV, but 19 missed by over 1 eV, and the worst by 3.9 eV. Sorted afterwards, those with a face that is said to be made neutral by a partly filled plane, or with a warning of a field, did no better than predicting no change, and those with a gap of over 6 eV were about 1.2 eV off. The work and the dipole are unchecked. About a fifth of the library was added after this comparison: most of its magnets, ordered alloys and semimetals, every crystal of over 24 atoms, and those with Pr, Nd or a noble gas.", "properties": {"valence offset": {"bar": "missed, with a mean error in a change of 0.92 eV, against a bar of 0.35 and 1.76 for predicting no change", "least_change_taken_as_resolved": "0.95 eV"}, "conduction offset": {"bar": "missed, with a mean error in a change of 0.70 eV, against a bar of 0.35 and 1.42 for predicting no change", "least_change_taken_as_resolved": "0.95 eV"}}}, "warnings": ["Nothing tests how far the two crystals would react in time, or whether this interface could be grown. Other faces, endings or oxygen contents can give very different values."], "caution": "Some of these results are doubtful; see the notes after them.", "substrate": {"formula": "PbBrF", "space_group": "P4/nmm", "lattice_lengths_A": [4.174, 4.174, 7.55], "face": "(001)", "cells_in_the_ending": 1, "outer_planes_before_relaxing": "Br, Pb at 1.2 Å, F₂ at 2.6 Å", "on_the_relaxed_bare_face": "each element's outermost atom lies at a depth of 0.0 Å for Br, 1.3 Å for Pb and 2.7 Å for F", "hse06_gap_eV": 3.18, "r2scan_rvv10_gap_without_spin_orbit_coupling_eV": 2.93, "spin_orbit_coupling_included": true, "bare_ionisation_energy_eV": 7.61, "bare_electron_affinity_eV": 4.43}, "film": {"formula": "InSe", "space_group": "P-6m2", "lattice_lengths_A": [4.026, 4.026, 16.891], "face": "(0001)", "cells_in_the_ending": 1, "outer_planes_before_relaxing": "Se, In at 1.3 Å", "on_the_relaxed_bare_face": "each element's outermost atom lies at a depth of 0.0 Å for Se and 1.2 Å for In", "note": "The lattice lengths are the unstrained crystal's, and the bare levels the strained film's.", "hse06_gap_eV": 1.11, "r2scan_rvv10_gap_without_spin_orbit_coupling_eV": 0.79, "spin_orbit_coupling_included": true, "bare_ionisation_energy_eV": 5.7, "bare_electron_affinity_eV": 4.59}, "fit": "6 cells of InSe(0001) on 5 of PbBrF(001), with [1-210] along [100], in 87.1 Å² and 186 atoms; the film is strained by +3.7% and −0.2% in the plane and −1.0% along its normal", "values": {"valence_offset_eV": 1.91, "conduction_offset_eV": -0.17, "work_of_separation_J_per_m2": 0.18, "shortest_distance_across_A": 3.61, "interface_dipole_eV": -0.0, "alignment": "straddling (type I), with the lower conduction edge in InSe and the higher valence edge in InSe"}, "standard_errors": {}, "definitions": {"valence_offset_eV": "The film's valence edge less the substrate's.", "conduction_offset_eV": "The film's conduction edge less the substrate's.", "work_of_separation_J_per_m2": "The energy to part the interface into two relaxed slabs, with the film still strained.", "shortest_distance_across_A": "The shortest distance between an atom of the substrate and one of the film.", "interface_dipole_eV": "How far joining raises the film's levels against the substrate's, from where a common vacuum level puts them."}, "search": ["the learned potential PET-MAD, with D3's dispersion, relaxed 32 placings, and has a work of separation of 0.17 J/m² for this one", "PbBrF ends, before relaxing and in one cell of its face, in Br, Pb at 1.2 Å, F₂ at 2.6 Å", "InSe ends, before relaxing and in one cell of its face, in Se, In at 1.3 Å"], "other_endings": [], "bonding": "shortest distance across 3.61 Å (Se–Br, the film's atom first); contacts within 1.17 times their covalent radii and 0.7 Å of both atoms' shortest: none", "structure": {"cell_A": [[4.174, 0.0, 0.0], [0.0, 20.871, 0.0], [0.0, 0.0, 69.12]], "symbols": "Br Pb F F Pb Br Br Pb F F Pb Br Br Pb F F Pb Br Br Pb F F Pb Br Br Pb F F Pb Br Br Pb F F Pb Br Br Pb F F Pb Br Br Pb F F Pb Br Br Pb F F Pb Br Br Pb F F Pb Br Br Pb F F Pb Br Br Pb F F Pb Br Br Pb F F Pb Br Br Pb F F Pb Br Br Pb F F Pb Br Se In In Se Se In In Se Se In In Se Se In In Se Se In In Se Se In In Se Se In In Se Se In In Se Se In In Se Se In In Se Se In In Se Se In In Se Se In In Se Se In In Se Se In In Se Se In In Se Se In In Se Se In In Se Se In In Se Se In In Se Se In In Se Se In In Se Se In In Se Se In In Se", "substrate_atoms": 90, "positions_from_the_learned_potential_A": [[2.09, 0.01, 7.45], [4.17, 2.08, 8.73], [0.0, 0.0, 10.19], [2.09, 2.09, 10.19], [2.09, 0.0, 11.65], [0.0, 2.09, 12.86], [2.09, 0.0, 15.12], [0.0, 2.09, 16.31], [0.0, 0.0, 17.76], [2.09, 2.09, 17.76], [2.09, 0.0, 19.22], [0.0, 2.09, 20.41], [2.09, 0.0, 22.67], [4.17, 2.09, 23.87], [4.17, 0.01, 25.33], [2.09, 2.08, 25.32], [2.11, 0.01, 26.79], [0.0, 2.09, 28.06], [2.09, 4.18, 7.45], [4.17, 6.26, 8.73], [0.0, 4.18, 10.19], [2.09, 6.26, 10.19], [2.09, 4.18, 11.65], [0.0, 6.26, 12.86], [2.09, 4.17, 15.12], [0.0, 6.26, 16.31], [0.0, 4.17, 17.76], [2.09, 6.26, 17.76], [2.09, 4.17, 19.22], [0.0, 6.26, 20.41], [2.09, 4.17, 22.67], [4.17, 6.24, 23.86], [0.01, 4.17, 25.32], [2.1, 6.25, 25.32], [2.06, 4.17, 26.8], [0.03, 6.22, 28.04], [2.09, 8.35, 7.45], [4.17, 10.43, 8.73], [0.0, 8.35, 10.19], [2.09, 10.44, 10.19], [2.09, 8.35, 11.65], [0.0, 10.44, 12.86], [2.09, 8.35, 15.12], [0.0, 10.44, 16.31], [0.0, 8.35, 17.76], [2.09, 10.44, 17.76], [2.09, 8.35, 19.22], [0.0, 10.44, 20.41], [2.09, 8.35, 22.67], [4.17, 10.43, 23.85], [4.17, 8.34, 25.32], [2.08, 10.43, 25.32], [2.1, 8.34, 26.77], [4.12, 10.41, 28.02], [2.09, 12.53, 7.45], [4.17, 14.6, 8.73], [0.0, 12.53, 10.19], [2.09, 14.61, 10.19], [2.09, 12.52, 11.65], [0.0, 14.61, 12.86], [2.09, 12.52, 15.12], [0.0, 14.61, 16.31], [0.0, 12.52, 17.76], [2.09, 14.61, 17.76], [2.09, 12.52, 19.22], [0.0, 14.61, 20.41], [2.09, 12.52, 22.67], [4.17, 14.61, 23.86], [0.0, 12.52, 25.33], [2.1, 14.61, 25.32], [2.09, 12.52, 26.77], [0.06, 14.63, 27.99], [2.09, 16.7, 7.45], [4.17, 18.78, 8.73], [0.0, 16.7, 10.19], [2.09, 18.79, 10.19], [2.09, 16.7, 11.65], [0.0, 18.78, 12.86], [2.09, 16.7, 15.12], [0.0, 18.78, 16.31], [0.0, 16.7, 17.76], [2.09, 18.78, 17.76], [2.09, 16.7, 19.22], [0.0, 18.78, 20.41], [2.09, 16.7, 22.67], [4.17, 18.8, 23.86], [0.0, 16.71, 25.32], [2.08, 18.8, 25.32], [2.07, 16.72, 26.77], [4.13, 18.81, 28.04], [1.15, 1.52, 61.67], [1.15, 20.04, 60.44], [1.15, 20.05, 57.65], [1.15, 1.53, 56.43], [3.24, 0.38, 53.32], [1.15, 1.51, 52.09], [1.15, 1.51, 49.3], [3.24, 0.39, 48.07], [1.15, 1.52, 44.96], [1.15, 20.05, 43.73], [1.15, 20.05, 40.94], [1.15, 1.53, 39.71], [3.24, 0.38, 36.6], [1.15, 1.51, 35.36], [1.14, 1.51, 32.54], [3.22, 0.36, 31.32], [3.24, 18.92, 61.67], [3.24, 16.56, 60.44], [3.24, 16.57, 57.65], [3.24, 18.92, 56.43], [1.15, 17.77, 53.32], [3.24, 18.9, 52.09], [3.24, 18.91, 49.3], [1.15, 17.78, 48.07], [3.24, 18.92, 44.96], [3.24, 16.57, 43.73], [3.24, 16.57, 40.94], [3.24, 18.92, 39.71], [1.15, 17.77, 36.6], [3.24, 18.9, 35.37], [3.26, 18.88, 32.56], [1.18, 17.73, 31.35], [1.15, 15.44, 61.67], [1.15, 13.08, 60.44], [1.15, 13.09, 57.65], [1.15, 15.44, 56.43], [3.24, 14.29, 53.32], [1.15, 15.42, 52.09], [1.15, 15.43, 49.3], [3.24, 14.3, 48.07], [1.15, 15.44, 44.96], [1.15, 13.09, 43.73], [1.15, 13.09, 40.94], [1.15, 15.44, 39.71], [3.24, 14.29, 36.6], [1.15, 15.42, 35.38], [1.13, 15.4, 32.6], [3.21, 14.27, 31.38], [3.24, 11.96, 61.67], [3.24, 9.6, 60.44], [3.24, 9.62, 57.65], [3.24, 11.96, 56.43], [1.15, 10.82, 53.32], [3.24, 11.94, 52.09], [3.24, 11.95, 49.3], [1.15, 10.82, 48.07], [3.24, 11.96, 44.96], [3.24, 9.61, 43.73], [3.24, 9.62, 40.94], [3.24, 11.96, 39.71], [1.15, 10.82, 36.6], [3.24, 11.94, 35.39], [3.26, 11.93, 32.61], [1.18, 10.83, 31.37], [1.15, 8.48, 61.67], [1.15, 6.13, 60.44], [1.15, 6.14, 57.65], [1.15, 8.49, 56.43], [3.24, 7.34, 53.32], [1.15, 8.46, 52.09], [1.15, 8.47, 49.3], [3.24, 7.34, 48.07], [1.15, 8.48, 44.96], [1.15, 6.13, 43.73], [1.15, 6.14, 40.94], [1.15, 8.49, 39.71], [3.24, 7.34, 36.6], [1.14, 8.47, 35.38], [1.13, 8.48, 32.59], [3.21, 7.37, 31.35], [3.24, 5.0, 61.67], [3.24, 2.65, 60.44], [3.24, 2.66, 57.65], [3.24, 5.01, 56.43], [1.15, 3.86, 53.32], [3.24, 4.99, 52.09], [3.24, 4.99, 49.3], [1.15, 3.86, 48.07], [3.24, 5.0, 44.96], [3.24, 2.65, 43.73], [3.24, 2.66, 40.94], [3.24, 5.01, 39.71], [1.15, 3.86, 36.6], [3.24, 4.98, 35.36], [3.25, 5.0, 32.55], [1.17, 3.87, 31.31]], "relaxed_positions_A": [[2.09, 0.01, 7.45], [4.17, 2.08, 8.73], [0.0, 0.0, 10.19], [2.09, 2.09, 10.19], [2.09, 0.0, 11.65], [0.0, 2.09, 12.86], [2.09, 0.0, 15.12], [0.0, 2.09, 16.31], [0.0, 0.0, 17.76], [2.09, 2.09, 17.76], [2.09, 0.0, 19.22], [0.0, 2.09, 20.41], [2.09, 0.0, 22.67], [4.17, 2.09, 23.88], [4.16, 0.01, 25.32], [2.09, 2.09, 25.32], [2.1, 0.01, 26.77], [0.0, 2.09, 28.03], [2.09, 4.18, 7.45], [4.17, 6.26, 8.73], [0.0, 4.18, 10.19], [2.09, 6.26, 10.19], [2.09, 4.18, 11.65], [0.0, 6.26, 12.86], [2.09, 4.17, 15.12], [0.0, 6.26, 16.31], [0.0, 4.17, 17.76], [2.09, 6.26, 17.76], [2.09, 4.17, 19.22], [0.0, 6.26, 20.41], [2.09, 4.17, 22.67], [4.17, 6.25, 23.87], [0.01, 4.17, 25.32], [2.09, 6.25, 25.31], [2.07, 4.17, 26.77], [0.03, 6.23, 28.0], [2.09, 8.35, 7.45], [4.17, 10.43, 8.73], [0.0, 8.35, 10.19], [2.09, 10.44, 10.19], [2.09, 8.35, 11.65], [0.0, 10.44, 12.86], [2.09, 8.35, 15.12], [0.0, 10.44, 16.31], [0.0, 8.35, 17.76], [2.09, 10.44, 17.76], [2.09, 8.35, 19.22], [0.0, 10.44, 20.41], [2.09, 8.35, 22.67], [4.17, 10.43, 23.86], [4.17, 8.34, 25.32], [2.07, 10.43, 25.31], [2.1, 8.34, 26.75], [4.12, 10.42, 27.98], [2.09, 12.53, 7.45], [4.17, 14.6, 8.73], [0.0, 12.53, 10.19], [2.09, 14.61, 10.19], [2.09, 12.52, 11.65], [0.0, 14.61, 12.86], [2.09, 12.52, 15.12], [0.0, 14.61, 16.31], [0.0, 12.52, 17.76], [2.09, 14.61, 17.76], [2.09, 12.52, 19.22], [0.0, 14.61, 20.41], [2.09, 12.52, 22.67], [4.17, 14.62, 23.86], [-0.0, 12.52, 25.31], [2.1, 14.61, 25.31], [2.09, 12.52, 26.74], [0.05, 14.63, 27.95], [2.09, 16.7, 7.45], [4.17, 18.78, 8.73], [0.0, 16.7, 10.19], [2.09, 18.79, 10.19], [2.09, 16.7, 11.65], [0.0, 18.78, 12.86], [2.09, 16.7, 15.12], [0.0, 18.78, 16.31], [0.0, 16.7, 17.76], [2.09, 18.78, 17.76], [2.09, 16.7, 19.22], [0.0, 18.78, 20.41], [2.09, 16.7, 22.67], [4.17, 18.8, 23.87], [0.0, 16.71, 25.31], [2.08, 18.8, 25.31], [2.08, 16.71, 26.75], [4.14, 18.81, 28.01], [1.15, 1.52, 61.66], [1.15, 20.04, 60.44], [1.15, 20.05, 57.65], [1.15, 1.53, 56.42], [3.24, 0.38, 53.31], [1.15, 1.5, 52.08], [1.15, 1.51, 49.29], [3.24, 0.38, 48.06], [1.15, 1.52, 44.95], [1.15, 20.04, 43.72], [1.15, 20.05, 40.93], [1.15, 1.53, 39.7], [3.24, 0.38, 36.6], [1.15, 1.5, 35.36], [1.14, 1.51, 32.55], [3.22, 0.36, 31.33], [3.24, 18.91, 61.66], [3.24, 16.56, 60.44], [3.24, 16.57, 57.65], [3.24, 18.92, 56.42], [1.15, 17.77, 53.31], [3.24, 18.9, 52.08], [3.24, 18.9, 49.29], [1.15, 17.78, 48.06], [3.24, 18.91, 44.95], [3.24, 16.56, 43.72], [3.24, 16.57, 40.93], [3.24, 18.92, 39.7], [1.15, 17.77, 36.6], [3.24, 18.9, 35.37], [3.26, 18.88, 32.57], [1.17, 17.74, 31.35], [1.15, 15.43, 61.66], [1.15, 13.08, 60.44], [1.15, 13.09, 57.65], [1.15, 15.44, 56.42], [3.24, 14.29, 53.31], [1.15, 15.42, 52.08], [1.15, 15.43, 49.29], [3.24, 14.3, 48.06], [1.15, 15.44, 44.95], [1.15, 13.09, 43.72], [1.15, 13.09, 40.93], [1.15, 15.44, 39.7], [3.24, 14.29, 36.6], [1.15, 15.42, 35.38], [1.13, 15.41, 32.61], [3.21, 14.28, 31.4], [3.24, 11.96, 61.66], [3.24, 9.6, 60.44], [3.24, 9.61, 57.65], [3.24, 11.96, 56.42], [1.15, 10.81, 53.31], [3.24, 11.94, 52.08], [3.24, 11.95, 49.29], [1.15, 10.82, 48.06], [3.24, 11.96, 44.95], [3.24, 9.61, 43.72], [3.24, 9.61, 40.93], [3.24, 11.96, 39.7], [1.15, 10.81, 36.6], [3.24, 11.94, 35.39], [3.26, 11.94, 32.62], [1.18, 10.83, 31.38], [1.15, 8.48, 61.66], [1.15, 6.12, 60.44], [1.15, 6.14, 57.65], [1.15, 8.48, 56.42], [3.24, 7.33, 53.31], [1.15, 8.46, 52.08], [1.15, 8.47, 49.29], [3.24, 7.34, 48.06], [1.15, 8.48, 44.95], [1.15, 6.13, 43.72], [1.15, 6.14, 40.93], [1.15, 8.48, 39.7], [3.24, 7.33, 36.6], [1.15, 8.46, 35.38], [1.13, 8.48, 32.6], [3.21, 7.37, 31.36], [3.24, 5.0, 61.66], [3.24, 2.64, 60.44], [3.24, 2.66, 57.65], [3.24, 5.0, 56.42], [1.15, 3.86, 53.31], [3.24, 4.98, 52.08], [3.24, 4.99, 49.29], [1.15, 3.86, 48.06], [3.24, 5.0, 44.95], [3.24, 2.65, 43.72], [3.24, 2.66, 40.93], [3.24, 5.0, 39.7], [1.15, 3.86, 36.6], [3.24, 4.98, 35.36], [3.25, 5.0, 32.56], [1.17, 3.87, 31.32]], "largest_force_eV_per_A": 0.018}, "notes_on_the_results": {"warnings": ["The comparison with measurements had no search of the whole zone, and took every spin–orbit shift from r²SCAN, so it doesn't test how the edges of PbBrF are found here."]}, "run_times": ["structure search with the learned potential PET-MAD and D3 (186 atoms): 319 s on 16 vCPUs (Intel Xeon).", "r²SCAN+rVV10 potentials and edges of a bulk crystal in our DFT code, 2 runs (6 to 8 atoms): 6 to 7 s each on 16 vCPUs (AMD EPYC).", "HSE06 band edges of a bulk crystal in our DFT code, 2 runs (6 to 8 atoms): 7 to 10 s each on 16 vCPUs (AMD EPYC).", "r²SCAN+rVV10 relaxation of a slab in our DFT code, 3 runs (90 to 186 atoms): 131 to 864 s each on 16 vCPUs (Intel Xeon).", "r²SCAN+rVV10 single point of a slab in our DFT code (186 atoms): 357 s on 60 vCPUs (Intel Xeon).", "r²SCAN+rVV10 single point of a slab in our DFT code, 2 runs (90 to 96 atoms): 119 to 252 s each on 16 vCPUs (Intel Xeon).", "HSE06 band edges of PbBrF, at listed points and over the zone, in our DFT code (6 atoms): 11 s on 16 vCPUs (AMD EPYC).", "HSE06 band edges of PbBrF over the zone, without and with spin–orbit coupling, each started from r²SCAN, in our DFT code (6 atoms): 114 s on 16 vCPUs (Intel Xeon).", "HSE06 band edges of InSe, at listed points and over the zone, in our DFT code (8 atoms): 28 s on 16 vCPUs (Intel Xeon)."]}